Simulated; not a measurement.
{"series": "The slip by 1/3[1 -1 0 0] on (0 0 0 1), in the glide set in wurtzite GaN, by free carriers", "what_changes": "the free carriers", "about": "These values are gathered from the members' own records, and the series may have further members that aren't given here. A pair of members is compared in the methods that have both. The methods disagree on it if two put it in opposite orders, each by more than any stated margin, and it's otherwise too close to tell if one is within that margin. Signs are counted likewise. A percentage is null where the mean size is within the margin. Agreement between methods doesn't show that they're right.", "quantities": [{"quantity": "the highest energy on the straight path, in mJ/m²", "methods_and_checks": [{"for": ["10×10²⁰ free electrons per cm³", "2×10²⁰ free electrons per cm³", "2×10²⁰ free holes per cm³", "10×10²⁰ free holes per cm³"], "about": "r²SCAN relaxed a member in the DFT code, with plane waves and PAW, and any other functional is a single point on that structure, scaled to its own volume but for HSE06 and TASK. The carriers have a uniform background of opposite charge in place of dopants, in the neutral crystal's lattice. The smearing weakens their binding, and a deep level can draw only on the carriers of this short cell. The energy of slip hasn't been checked against measurements. The effect of strain or of carriers hasn't been checked against measurements."}, {"for": ["none"], "about": "r²SCAN relaxed a member in the DFT code, with plane waves and PAW, and any other functional is a single point on that structure, scaled to its own volume but for HSE06 and TASK. The energy of slip hasn't been checked against measurements."}], "members": [{"member": "10×10²⁰ free electrons per cm³", "r2SCAN": 1878.0, "HSE06": 1905.0, "PBEsol": 1805.0, "LDA": 1916.0}, {"member": "2×10²⁰ free electrons per cm³", "r2SCAN": 1905.0, "HSE06": 1935.0, "PBEsol": 1829.0, "LDA": 1943.0}, {"member": "none", "r2SCAN": 1913.0, "HSE06": 1946.0, "PBEsol": 1836.0, "LDA": 1952.0}, {"member": "2×10²⁰ free holes per cm³", "r2SCAN": 1866.0, "HSE06": 1892.0, "PBEsol": 1790.0, "LDA": 1905.0}, {"member": "10×10²⁰ free holes per cm³", "r2SCAN": 1757.0, "HSE06": 1734.0, "PBEsol": 1686.0, "LDA": 1801.0}], "agreement": {"margin": 5.0, "all methods": {"on_each_member's_sign": {"agree": 5, "disagree": 0}, "on_each_pair's_order": {"agree": 10, "disagree": 0}}, "HSE06 against r2SCAN": {"on_each_member's_sign": {"agree": 5, "disagree": 0}, "on_each_pair's_order": {"agree": 10, "disagree": 0}, "mean_difference": 18.6, "mean_absolute_difference_as_percent_of_the_mean_size": 1.5, "mean_absolute_difference_in_changes_between_members_as_percent_of_their_mean_size": 33.0}, "PBEsol against r2SCAN": {"on_each_member's_sign": {"agree": 5, "disagree": 0}, "on_each_pair's_order": {"agree": 10, "disagree": 0}, "mean_difference": -74.6, "mean_absolute_difference_as_percent_of_the_mean_size": 4.0, "mean_absolute_difference_in_changes_between_members_as_percent_of_their_mean_size": 4.3}, "LDA against r2SCAN": {"on_each_member's_sign": {"agree": 5, "disagree": 0}, "on_each_pair's_order": {"agree": 10, "disagree": 0}, "mean_difference": 39.6, "mean_absolute_difference_as_percent_of_the_mean_size": 2.1, "mean_absolute_difference_in_changes_between_members_as_percent_of_their_mean_size": 3.7}}}]}